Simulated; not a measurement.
{"formula": "Sr4Pt2Cu", "space_group": "R-3m", "property": "Bader charges", "method": {"name": "r²SCAN, with Bader's analysis of the density", "program": "our DFT code", "known_error": "In our tests on over 100 crystals, our DFT code's and VASP's mean charges of an element differed by 0.01 e in the median, and by about 0.3 e at most, in perchlorates, where our DFT code's match a calculation with all the electrons."}, "notes": ["A Bader charge is not an oxidation state: in a salt it's usually smaller, and in an alloy it also counts how the atoms share the space.", "Our own script averages the atoms' charges, and gives any maximum of the density on a bond between two like atoms of a non-metal or metalloid to those atoms.", "Electrons between the atoms, as in an electride, count as an atom's unless the density has a maximum there.", "The values leave out spin–orbit coupling."], "structure": {"cell": {"a": 5.199, "c": 25.532}, "sites": [["Sr", "6c", 0, 0, 0.1253], ["Sr", "6c", 0, 0, 0.3755], ["Pt", "6c", 0, 0, 0.2506], ["Cu", "3a", 0, 0, 0]], "relaxed_in": "r²SCAN", "starting_structure": "a guess, made by putting other elements into a known structure and scaling its cell"}, "values": {"mean_charges_e": {"Sr": 1.26, "Pt": -2.08, "Cu": -0.88}, "mean_basin_volumes_Å3": {"Sr": 21.1, "Pt": 44.1, "Cu": 26.4}}, "ground_state": {"method": "r²SCAN", "program": "our DFT code", "energy_above_hull_meV_per_atom": 92, "magnetic_order": "none"}, "run_times": {"this_property": ["Our DFT code, r²SCAN single point with Bader charges (7 atoms, 500 k-points): 19 s on 4 vCPUs (AMD EPYC)."]}}